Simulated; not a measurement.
{"property": "how strain changes a point defect's energies", "host": "diamond", "formula": "C", "defect": "Pd on a site of C", "symbol": "Pd_C", "method": "Plane-wave PAW DFT, in a supercell of 256 sites with one k-point away from Γ, Gaussian smearing of 0.01 eV and no symmetry, at 0 K and without vibrations, dispersion or spin–orbit coupling. Each charge starts from its own lowest site, structure and spin, which a search of many sites, rebonded shapes and random moves had found in r²SCAN and HSE06, without strain. Other low shapes or spins were tried again here, and any that came lower was taken. HSE06 relaxed the atoms to 0.005 eV/Å without strain, and to 0.01 at each strain of the series. DD-r²SCAN and r²SCAN each moved the atoms again, without strain. Each method has its own lattice and elastic constants, and its cutoff's middle is 390 eV in HSE06, 450 eV in DD-r²SCAN and 450 eV in r²SCAN. DD-r²SCAN is a dielectric-dependent global hybrid on r²SCAN, whose 17.3% of exact exchange is the inverse of r²SCAN's optical permittivity. G₀W₀ gives only the slope of the host's gap, on r²SCAN's orbitals and lattice and among 6×6×6 k-points. Each relaxed cell was searched for lower electronic states, with an open shell's net spin held. A strained one starts from the unstrained structure and magnetic order, so another form may come lower under strain. Dipoles come from the stress less the perfect supercell's, averaged over the defect's own symmetry. Charged formation energies have Kumagai and Oba's correction, with r²SCAN's static permittivity and its slope in the strain. Their dipoles take the band edge's own slope, in place of the program's estimated offset.", "known_error": "Against measurements, and as a share of their mean size, HSE06 missed the volumes of 12 dopants in Si, Ge, GaAs and diamond by 20% on average, the pressure shifts of 16 levels in Si, Ge, GaAs and InP by 19%, and the traceless dipoles of 6 defects in Si and diamond by 26%, with every clear sign right. Most of those levels' shifts are largely the band's own. No other host was checked, and so no oxide or nitride.", "definitions": "Strain and stress are positive in tension. The conventional cell's a lies along x and its b in the plane of x and y, and tensors are listed as xx, yy, zz, yz, xz and xy. The elastic dipole is minus the formation energy's slope in the strain, with the atoms' chemical potentials fixed. The relaxation volume is that energy's slope in the pressure, where 1 Å³ is 6.24 meV/GPa. It's the crystal's change of volume at a fixed number of sites. An atom's listed neighbours are only its nearest, and may leave out bonds that are over about a tenth longer. A charged defect's values depend on where its electrons go, and have the Fermi level tied to the valence band's top unless they name the conduction band. Where a strain splits either edge, dipoles and slopes take its mean, while the series takes the highest valence state and the lowest conduction one. Under biaxial strain the crystal is a film on the named plane with a free face, and under uniaxial stress a bar along the named direction with free sides, both by linear elasticity. Slopes are for the printed orientation under each equivalent plane or direction. The series takes at each sign the one that lowers the energy most, as if the defect could turn. Each charge is oriented and turned by itself, so the difference of two charges' printed slopes needn't be a level's.", "notes": ["At the charge 0: Another spin lay close in the search, so the spin is uncertain.", "By the search it can also take the charge -2 and +2, at which it wasn't strained."], "host_crystal": {"space_group": "Fd-3m", "a_b_c_Å": {"HSE06": [3.545, 3.545, 3.545], "DD-r²SCAN": [3.546, 3.546, 3.546], "r²SCAN": [3.56, 3.56, 3.56]}, "volume_per_atom_Å3": {"HSE06": 5.57, "DD-r²SCAN": 5.57, "r²SCAN": 5.64}, "bulk_modulus_GPa": {"HSE06": 471, "DD-r²SCAN": 471, "r²SCAN": 451}, "elastic_constants_in_HSE06_GPa": {"C11": 1138, "C12": 137, "C44": 609}, "band_gap_eV": {"HSE06": 5.33, "DD-r²SCAN": 5.62, "r²SCAN": 4.36}, "gap_under_pressure_meV_per_GPa": {"HSE06": 5.3, "DD-r²SCAN": 5.4, "r²SCAN": 5.1, "G₀W₀": 6.2}, "dipole_to_add_per_unit_charge_for_the_conduction_band_in_HSE06_eV": [2.5, 2.5, 2.5, 0.0, 0.0, 0.0]}, "states": [{"charge": 1, "net_spin_μB": 1, "structure_in_HSE06": {"point_group_within_0.04_Å": "3m", "in_words": "One Pd has 4 C at 1.84 to 1.85 Å, and lies on a site of C, which in the perfect crystal has 4 neighbours at a mean 1.53 Å. The host's other largest moves are C by 0.44 Å. The largest moments, in μB, are 0.31 on C and 0.22 on Pd.", "nearest_atoms_Å": ["Pd 0.00 0.00 0.00", "C -1.12 1.12 -0.94", "C -1.12 -0.94 1.12", "C 0.94 1.12 1.12", "C 1.07 -1.07 -1.07"]}, "Bader_charges_and_volumes_in_HSE06": "Pd +0.46 e and 10.7 Å³", "elastic_dipole_eV": {"HSE06": [35.1, 35.1, 35.1, 4.9, -4.9, -4.9], "DD-r²SCAN": [35.6, 35.6, 35.6, 5.0, -5.0, -5.0], "r²SCAN": [35.0, 35.0, 35.0, 4.5, -4.5, -4.5]}, "relaxation_volume_Å3": {"HSE06": 12.0, "DD-r²SCAN": 12.1, "r²SCAN": 12.4}, "relaxation_volume_with_the_Fermi_level_at_the_conduction_band_Å3": {"HSE06": 12.8, "DD-r²SCAN": 13.0, "r²SCAN": 13.3}, "slopes_of_the_formation_energy": {"meV_per_%_of_biaxial_strain": {"(0 0 1), (0 1 0), (1 0 0)": {"HSE06": -618, "DD-r²SCAN": -633, "r²SCAN": -625}}, "meV_per_%_of_strain_under_uniaxial_stress": {"[1 1 0], [1 0 1], [0 1 -1]": {"HSE06": -256, "DD-r²SCAN": -263, "r²SCAN": -262}, "[1 -1 0], [1 0 -1], [0 1 1]": {"HSE06": -356, "DD-r²SCAN": -363, "r²SCAN": -354}}}}, {"charge": 0, "net_spin_μB": 2, "structure_in_HSE06": {"point_group_within_0.04_Å": "3m", "in_words": "One Pd has 4 C at 1.84 to 1.86 Å, and lies on a site of C, which in the perfect crystal has 4 neighbours at a mean 1.53 Å. The host's other largest moves are C by 0.35 Å, C by 0.35 Å and C by 0.35 Å. The largest moments, in μB, are 0.55 on Pd, 0.24 on C, 0.24 on C and 0.24 on C.", "nearest_atoms_Å": ["Pd 0.00 0.00 0.00", "C 1.06 -1.06 -1.06", "C -1.02 1.02 -1.17", "C -1.02 -1.17 1.02", "C 1.17 1.02 1.02"]}, "Bader_charges_and_volumes_in_HSE06": "Pd +0.40 e and 10.9 Å³", "elastic_dipole_eV": {"HSE06": [37.0, 37.0, 37.0, -5.1, 5.1, 5.1], "DD-r²SCAN": [37.5, 37.5, 37.5, -5.1, 5.1, 5.1], "r²SCAN": [36.6, 36.6, 36.6, -4.8, 4.8, 4.8]}, "relaxation_volume_Å3": {"HSE06": 12.6, "DD-r²SCAN": 12.7, "r²SCAN": 13.0}, "slopes_of_the_formation_energy": {"meV_per_%_of_biaxial_strain": {"(0 0 1), (0 1 0), (1 0 0)": {"HSE06": -650, "DD-r²SCAN": -666, "r²SCAN": -654}}, "meV_per_%_of_strain_under_uniaxial_stress": {"[1 1 0], [1 0 1], [0 1 -1]": {"HSE06": -373, "DD-r²SCAN": -381, "r²SCAN": -371}, "[1 -1 0], [1 0 -1], [0 1 1]": {"HSE06": -271, "DD-r²SCAN": -278, "r²SCAN": -275}}}}, {"charge": -1, "net_spin_μB": 3, "structure_in_HSE06": {"point_group_within_0.04_Å": "-43m", "in_words": "One Pd has 4 C at 1.86 Å, and lies on a site of C, which in the perfect crystal has 4 neighbours at a mean 1.53 Å. The host's other largest moves are C by 0.33 Å, C by 0.33 Å, C by 0.33 Å and C by 0.33 Å. The largest moments, in μB, are 0.91 on Pd, 0.24 on C, 0.24 on C and 0.24 on C.", "nearest_atoms_Å": ["Pd 0.00 0.00 0.00", "C 1.08 -1.08 -1.08", "C -1.08 1.08 -1.08", "C -1.08 -1.08 1.08", "C 1.08 1.08 1.08"]}, "Bader_charges_and_volumes_in_HSE06": "Pd +0.32 e and 11.1 Å³", "elastic_dipole_eV": {"HSE06": [39.0, 39.0, 39.0, 0.0, 0.0, 0.0], "DD-r²SCAN": [39.6, 39.6, 39.6, 0.0, 0.0, 0.0], "r²SCAN": [38.6, 38.6, 38.6, 0.0, 0.0, 0.0]}, "relaxation_volume_Å3": {"HSE06": 13.3, "DD-r²SCAN": 13.5, "r²SCAN": 13.7}, "relaxation_volume_with_the_Fermi_level_at_the_conduction_band_Å3": {"HSE06": 12.4, "DD-r²SCAN": 12.6, "r²SCAN": 12.9}, "slopes_of_the_formation_energy": {"meV_per_%_of_biaxial_strain": {"(0 0 1), (0 1 0), (1 0 0)": {"HSE06": -687, "DD-r²SCAN": -704, "r²SCAN": -689}}, "meV_per_%_of_strain_under_uniaxial_stress": {"[1 1 0], [1 -1 0], [1 0 -1], [0 1 1], [1 0 1], [0 1 -1]": {"HSE06": -340, "DD-r²SCAN": -348, "r²SCAN": -340}}}}], "levels": [{"transition": "(+1/0)", "above_the_valence_band_eV": {"HSE06": 2.25, "DD-r²SCAN": 2.37, "r²SCAN": 1.82}, "growth_of_its_distance_from_the_valence_band_meV_per_GPa": {"HSE06": 4, "DD-r²SCAN": 4, "r²SCAN": 4}, "growth_of_its_distance_from_the_conduction_band_meV_per_GPa": {"HSE06": 1, "DD-r²SCAN": 1, "r²SCAN": 2}}, {"transition": "(0/-1)", "above_the_valence_band_eV": {"HSE06": 3.48, "DD-r²SCAN": 3.6, "r²SCAN": 2.99}, "growth_of_its_distance_from_the_valence_band_meV_per_GPa": {"HSE06": 4, "DD-r²SCAN": 5, "r²SCAN": 4}, "growth_of_its_distance_from_the_conduction_band_meV_per_GPa": {"HSE06": 1, "DD-r²SCAN": 1, "r²SCAN": 1}}], "agreement_of_the_methods": "Each of the defect's volumes and slopes has 3 methods. Of the 15 that aren't close to zero, they agree on every sign, and their range is a median 3% of the largest size. They agree on the order of the charges' volumes. With r²SCAN in a supercell of 512 sites with its own shape and k-point, the relaxation volume of the charge +1 is 12.4 Å³ against 12.4, which differs by 1% of the host's volume per atom. Its dipole's components change by up to 0.1 eV and its principal values by 0.1, of at most 44.1. With r²SCAN in a supercell of 512 sites with its own shape and k-point, the relaxation volume of the charge 0 is 13.0 Å³ against 13.0, which differs by 1% of the host's volume per atom. Its dipole's components change by up to 0.1 eV and its principal values by 0.1, of at most 41.4. With r²SCAN in a supercell of 512 sites with its own shape and k-point, the relaxation volume of the charge -1 is 13.7 Å³ against 13.7, which differs by 1% of the host's volume per atom. Its dipole's components change by up to 0.1 eV and its principal values by 0.1, of at most 38.6.", "series_in_HSE06": {"hydrostatic_pressure": {"volume_change_%": [-1.5, 0.0, 1.5], "pressure_GPa": [7.27, 0.0, -6.85], "band_gap_eV": [5.365, 5.327, 5.29], "charge_+1": {"change_in_formation_energy_meV": [534, 0, -520], "the_same_at_the_conduction_band_meV": [572, 0, -557], "mean_distance_from_Pd_to_its_4_nearest_C_Å": [1.839, 1.846, 1.853]}, "charge_0": {"change_in_formation_energy_meV": [562, 0, -547], "mean_distance_from_Pd_to_its_4_nearest_C_Å": [1.846, 1.853, 1.86]}, "charge_-1": {"change_in_formation_energy_meV": [593, 0, -578], "mean_distance_from_Pd_to_its_4_nearest_C_Å": [1.858, 1.865, 1.872]}, "(+1/0)_above_the_valence_band_eV": [2.279, 2.251, 2.224], "(0/-1)_above_the_valence_band_eV": [3.513, 3.482, 3.451]}, "biaxial_strain_on_(0 0 1)_unless_another_is_named": {"strain_%": [-2.0, -1.0, 0.0, 1.0, 2.0], "stress_GPa": [-26.75, -12.89, 0.0, 11.97, 23.08], "volume_change_per_unit_strain": 1.76, "band_gap_eV": [5.068, 5.2, 5.327, 4.951, 4.59], "rise_of_the_valence_top_beyond_its_mean_slope_meV": [146, 69, 0, 130, 254], "what_spin–orbit_coupling_would_add_to_that_rise_meV": [0, 0, 0, -5, -5], "charge_+1": {"change_in_formation_energy_meV": [1324, 670, 0, -524, -1065], "the_same_at_the_conduction_band_meV": [1065, 543, 0, -900, -1802], "mean_distance_from_Pd_to_its_4_nearest_C_Å": [1.828, 1.837, 1.846, 1.853, 1.861]}, "charge_0": {"change_in_formation_energy_meV": [1256, 635, 0, -670, -1392], "mean_distance_from_Pd_to_its_4_nearest_C_Å": [1.836, 1.845, 1.853, 1.861, 1.867]}, "charge_-1": {"change_in_formation_energy_meV": [1248, 622, 0, -811, -1607], "mean_distance_from_Pd_to_its_4_nearest_C_Å": [1.849, 1.857, 1.865, 1.874, 1.882]}, "(+1/0)_above_the_valence_band_eV": [2.183, 2.217, 2.251, 2.106, 1.924], "(0/-1)_above_the_valence_band_eV": [3.474, 3.469, 3.482, 3.341, 3.267]}, "uniaxial_stress_along_[1 1 0]_unless_another_is_named": {"strain_%": [-1.0, 0.0, 1.0], "stress_GPa": [-12.67, 0.0, 11.93], "volume_change_per_unit_strain": 0.87, "band_gap_eV": [5.246, 5.327, 5.129], "rise_of_the_valence_top_beyond_its_mean_slope_meV": [52, 0, 63], "what_spin–orbit_coupling_would_add_to_that_rise_meV": [-4, 0, -4], "charge_+1": {"direction": ["[1 1 0]", null, "[1 -1 0]"], "change_in_formation_energy_meV": [308, 0, -339], "the_same_at_the_conduction_band_meV": [227, 0, -537], "mean_distance_from_Pd_to_its_4_nearest_C_Å": [1.842, 1.846, 1.849]}, "charge_0": {"direction": ["[1 -1 0]", null, "[1 1 0]"], "change_in_formation_energy_meV": [254, 0, -372], "mean_distance_from_Pd_to_its_4_nearest_C_Å": [1.849, 1.853, 1.857]}, "charge_-1": {"change_in_formation_energy_meV": [287, 0, -403], "mean_distance_from_Pd_to_its_4_nearest_C_Å": [1.861, 1.865, 1.869]}, "(+1/0)_above_the_valence_band_eV": [2.198, 2.251, 2.219], "(0/-1)_above_the_valence_band_eV": [3.515, 3.482, 3.451]}}, "run_times": ["HSE06 relaxation and search for lower states of the perfect supercell, in the DFT code (256 atoms): 571 s on 8 vCPUs (AMD EPYC).", "HSE06 relaxation and search for lower states, in the DFT code, 4 runs (256 atoms): 30 to 46 s each on one H100.", "HSE06 relaxations and searches for lower states under strain of the perfect supercell, in the DFT code, 2 runs (256 atoms): 35 to 40 s each on one H200.", "HSE06 relaxations and searches for lower states under strain of the perfect supercell, in the DFT code, 2 runs (256 atoms): 37 to 60 s each on one H100.", "HSE06 relaxations and searches for lower states under strain, in the DFT code, 3 runs (256 atoms): 137 to 207 s each on one H100.", "r²SCAN relaxation and search for lower states of the perfect supercell, in the DFT code (256 atoms): 114 s on 8 vCPUs (AMD EPYC).", "r²SCAN relaxation, in the DFT code, 2 runs (256 atoms): 78 to 102 s each on 8 vCPUs (AMD EPYC).", "HSE06 relaxation, in the DFT code, 2 runs (256 atoms): 18 to 19 s each on one H100.", "DD-r²SCAN relaxation and search for lower states of the perfect supercell, in the DFT code (256 atoms): 37 s on one H200.", "DD-r²SCAN relaxation and search for lower states, in the DFT code, 3 runs (256 atoms): 33 to 52 s each on one H100.", "r²SCAN relaxation and search for lower states, in the DFT code, 3 runs (256 atoms): 389 to 479 s each on 8 vCPUs (Intel Xeon).", "r²SCAN relaxation and search for lower states of the perfect supercell, in the DFT code (512 atoms): 561 s on 16 vCPUs (Intel Xeon).", "r²SCAN relaxation and search for lower states, in the DFT code, 3 runs (512 atoms): 397 to 929 s each on 16 vCPUs (AMD EPYC 9755, Intel Xeon)."]}